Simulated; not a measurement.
{"formula": "Sr4BiPt4O11", "space_group": "P-1", "property": "effective masses", "method": {"name": "r²SCAN without spin–orbit coupling or phonons, as the bare bands' conductivity masses, averaged over each edge's carriers at 300 K", "program": "The DFT code and BoltzTraP2 26.3.1", "known_error": "We have no test on magnets or on bands as narrow as its holes', whose masses depend strongly on the functional, and whose real carriers often hop as small polarons."}, "notes": ["A carrier's mass is the harmonic mean over directions.", "The distance to the next band is the least at one k-point, among the states within 0.1 eV of the edge.", "Spin–orbit coupling on its heavy atoms can change the masses markedly.", "The moments are held in their order, which a real crystal may have lost at 300 K. Another order, even of nearly the same energy, can halve or double a heavy mass.", "The remaining notes are on the crystal's structure and ground state.", "The magnetic orders were compared without spin–orbit coupling, which is strong on Pt, and can change which is lowest.", "r²SCAN can choose the wrong magnetic order, or give one to a crystal that really has none."], "caution": "Some of these results are doubtful; see the notes after them.", "values": {"electron_mass_mₑ": 1.5, "electron_masses_by_direction_mₑ": {"at 11° from the normal to the ac plane": 0.72, "at 2° from a": 2.7, "at 11° from c": 5.0}, "electron_density_of_states_mass_mₑ": 1.9, "effective_density_of_conduction_states_at_300_K_per_cm3": 6.6e+19, "distance_to_the_next_conduction_band_of_its_spin_eV": 0.1, "hole_mass_mₑ": 4.2, "hole_masses_by_direction_mₑ": {"at 4° from [011]": 2.2, "at 3° from [01−1]": 5.8, "at 4° from the normal to the bc plane": 11}, "hole_density_of_states_mass_mₑ": 5.7, "effective_density_of_valence_states_at_300_K_per_cm3": 3.4e+20, "distance_to_the_next_valence_band_of_its_spin_eV": 0.03}, "structure": {"cell": {"a": 5.703, "b": 9.92, "c": 10.19, "alpha": 87.89, "beta": 89.7, "gamma": 89.73}, "sites": [["Sr", "2i", 0.2483, 0.3846, 0.006], ["Sr", "2i", 0.2485, 0.0316, 0.106], ["Sr", "2i", 0.2489, 0.1222, 0.4579], ["Sr", "2i", 0.2515, 0.4744, 0.3763], ["Bi", "2i", 0.2925, 0.7457, 0.7722], ["Pt", "2i", 0.248, 0.368, 0.6788], ["Pt", "2i", 0.2494, 0.1182, 0.7762], ["Pt", "2i", 0.2506, 0.8037, 0.3978], ["Pt", "2i", 0.2518, 0.7096, 0.1487], ["O", "2i", 0.003, 0.3291, 0.5389], ["O", "2i", 0.0027, 0.5703, 0.1952], ["O", "2i", 0.0076, 0.9463, 0.3461], ["O", "2i", 0.0153, 0.1678, 0.9144], ["O", "2i", 0.2501, 0.9332, 0.8654], ["O", "2i", 0.2543, 0.6353, 0.9475], ["O", "2i", 0.3383, 0.2535, 0.2321], ["O", "2i", 0.484, 0.1663, 0.9128], ["O", "2i", 0.4957, 0.9449, 0.3493], ["O", "2i", 0.4971, 0.3299, 0.5394], ["O", "2i", 0.4958, 0.4281, 0.804]], "relaxed_in": "r²SCAN", "starting_structure": "a guess, made by putting other elements into another crystal's structure, and relaxing or resizing it with learned potentials"}, "ground_state": {"method": "r²SCAN", "program": "dft", "energy_above_hull_meV_per_atom": 2, "magnetic_order": "antiferromagnetic"}, "notes_on_the_results": {"notes": ["The gap of these bands, 0.19 eV, is well under HSE06's, 0.78, but HSE06 can overstate the gaps of such compounds, so either may be the nearer.", "The real crystal may be a metal, without these band edges.", "The magnetic cell is twice as large as the crystal's primitive cell. That folds the bands, so the next band can be the same one, brought from another wavevector.", "The remaining notes are on the crystal's structure and ground state.", "The ground state's band edges weren't searched for again with spin–orbit coupling, so its gap with that may be too wide.", "Without a U, the gap in r²SCAN of a compound with moments on an open d shell can be several times too narrow."]}, "run_times": {"this_property": ["r²SCAN single point with band energies, 10 runs (80 atoms, 96 k-points, spin-polarised): from 3.0 min (bands at 1 k-point) to 10 min (bands at 160 k-points) on 16 vCPUs (AMD EPYC), summing to 74 min.", "BoltzTraP2, band interpolation and Boltzmann transport (80 atoms, 12 bands, 525 irreducible k-points): 4 s on 4 vCPUs (Intel Xeon).", "Together these used 20 vCPU-hours."]}}